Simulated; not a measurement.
{"material": "P4/mmm CoPt(001) on P-42₁m BaSe₃(001)", "family": "metals on semiconductors and insulators", "design": {"substrate": "BaSe3", "film": "CoPt", "fit": 1}, "method": "One abrupt interface between two stoichiometric slabs in vacuum, at 0 K, with the film strained to the substrate. Indices are on the axes of each space group's standard setting. Each crystal was relaxed beforehand in r²SCAN+rVV10 in VASP. The learned potential PET-MAD ranked its faces and endings, and with D3 chose the arrangement, and but for magnetic metals and some other magnets set the film's thinning and inner displacements and each slab's far face, which DFT holds as they are. r²SCAN+rVV10 in our DFT code (PAW, 480 eV, dipole correction) relaxed up to 6 Å on each side of the interface, and the same atoms of each slab alone, for up to three pairs of endings. The values are those of the pair with the highest work of separation less the cost of its two cuts, which is the potential's less what the bare slabs gain in DFT. Band edges are those of the unstrained bulk crystals in HSE06, plus any spin–orbit shift from r²SCAN in VASP, lined up by the atoms' potentials in each slab's middle, and followed to the interface along any field there.", "check_against_measurements": {"summary": "The barriers were compared with published measurements on 249 pairs, whatever face was measured and with a pair's two barriers related by its measured gap, and were 0.45 eV off for electrons and 0.53 for holes (root mean square), with the largest misses on wide gaps. Their differences between two substrates under one metal beat predicting none, though for electrons only narrowly without the gaps of over 5 eV, but those between two metals on one substrate didn't: they were 0.44 eV off against 0.38, though 70% of those measured at 0.2 eV or more had the right sign. The works were compared with those of 62 pairs, mostly from liquid drops on ceramics or glass and then raised by 28% (the median by which the solid metals' calculated surface energies exceed their liquids' measured surface tensions), and were 0.76 J/m² too high on average, most of all on nitrides, SiC and diamond, and their differences were worse than predicting none (1.04 against 0.54 J/m²). The dipole is unchecked. Where two metals' barriers were calculated to differ by 0.65 eV or more, the measured difference was typically a third of that, so a ranking of metals is the calculation's, and may not hold in real contacts. The 25 electron barriers that were calculated at 0.6 eV or less, with 1.5 eV or more for holes, were 0.5 eV too low on average. About a fifth of the library was added after this comparison: most of its magnets, ordered alloys and semimetals, every crystal of over 24 atoms, and those with Pr, Nd or a noble gas. Eleven electron barriers with those metals, seven of them Cr's, were then 0.77 eV off, or 0.43 without Cr on BN, which was 2.2 eV too low. Three more were stopped unfinished.", "properties": {"electron barrier": {"bar": "missed, with an error in a change of substrate of 0.63 eV, against a bar of 0.40 and 1.31 for predicting no change", "least_change_taken_as_resolved": "0.65 eV"}, "hole barrier": {"bar": "missed, with an error in a change of substrate of 0.80 eV, against a bar of 0.40 and 1.71 for predicting no change", "least_change_taken_as_resolved": "0.8 eV"}}, "failed": {"a barrier's change between two metals on one substrate": "an error of 0.44 eV, against a bar of 0.40 and 0.38 for predicting no change", "work of separation": "an error in a change of 1.04 J/m², against a bar of 0.45 and 0.54 for predicting no change"}}, "known_limit": "Against measurements of liquid metals on crystals with a gap, this method's works of separation did worse than predicting no change. They are those of ideal, clean faces, and can be many times the measured ones, above all on diamond, SiC and nitrides.", "warnings": ["Nothing tests how far the two crystals would react in time, or whether this interface could be grown. Other faces, endings or oxygen contents can give very different values."], "caution": "Some of these results are doubtful; see the notes after them.", "substrate": {"formula": "BaSe3", "space_group": "P-42_1m", "lattice_lengths_A": [7.308, 7.308, 4.229], "face": "(001)", "cells_in_the_ending": 1, "outer_planes_before_relaxing": "Se₂, Se at 1.3 Å, Ba₂ at 2.1 Å, Se at 2.8 Å (the cut goes through a plane of Se₄, and leaves it partly filled, with Se₂)", "on_the_relaxed_bare_face": "each element's outermost atom lies at a depth of 0.0 Å for Se and 1.9 Å for Ba", "hse06_gap_eV": 1.86, "r2scan_rvv10_gap_without_spin_orbit_coupling_eV": 1.33, "spin_orbit_coupling_included": true, "bare_ionisation_energy_eV": 6.42, "bare_electron_affinity_eV": 4.56}, "film": {"formula": "CoPt", "space_group": "P4/mmm", "lattice_lengths_A": [2.672, 2.672, 3.711], "face": "(001)", "cells_in_the_ending": 1, "outer_planes_before_relaxing": "Co, Pt at 1.9 Å", "on_the_relaxed_bare_face": "each element's outermost atom lies at a depth of 0.0 Å for Co and 1.9 Å for Pt", "note": "The lattice lengths are the unstrained crystal's, and the bare levels the strained film's.", "bare_work_function_eV": 4.72}, "fit": "8 cells of CoPt(001) on 1 of BaSe₃(001), with [1-10] along [100], in 53.4 Å² and 112 atoms; the film is strained by −3.3% and −3.3% in the plane and +3.6% along its normal", "values": {"electron_barrier_eV": 0.4, "hole_barrier_eV": 1.45, "work_of_separation_J_per_m2": 2.34, "shortest_distance_across_A": 2.31, "interface_dipole_eV": -0.25}, "standard_errors": {}, "definitions": {"electron_barrier_eV": "The substrate's conduction edge less the Fermi level.", "hole_barrier_eV": "The Fermi level less the substrate's valence edge.", "work_of_separation_J_per_m2": "The energy to part the interface into two relaxed slabs, with the film still strained.", "shortest_distance_across_A": "The shortest distance between an atom of the substrate and one of the film.", "interface_dipole_eV": "How far joining raises the film's levels against the substrate's, from where a common vacuum level puts them."}, "search": ["the learned potential PET-MAD, with D3's dispersion, relaxed 32 placings of 2 pairs of endings, and has a work of separation of 3.05 J/m² for this one", "BaSe₃ ends, before relaxing and in one cell of its face, in Se₂, Se at 1.3 Å, Ba₂ at 2.1 Å, Se at 2.8 Å (the cut goes through a plane of Se₄, and leaves it partly filled, with Se₂)", "CoPt ends, before relaxing and in one cell of its face, in Co, Pt at 1.9 Å", "the potential has no spin, and was given Ni in place of Co", "in the search, ferromagnetic CoPt kept its bulk's structure throughout"], "other_endings": [], "bonding": "shortest distance across 2.31 Å (Co–Se, the film's atom first); contacts within 1.17 times their covalent radii and 0.7 Å of both atoms' shortest: Co–Se 22.5 per nm² at 2.31–2.68 Å", "structure": {"cell_A": [[7.308, 0.0, 0.0], [0.0, 7.308, 0.0], [0.0, 0.0, 53.76]], "symbols": "Se Se Se Ba Ba Se Se Se Se Se Se Ba Ba Se Se Se Se Se Se Ba Ba Se Se Se Se Se Se Ba Ba Se Se Se Se Se Se Ba Ba Se Se Se Se Se Se Ba Ba Se Se Se Pt Co Pt Co Pt Co Pt Co Pt Co Pt Co Pt Co Pt Co Pt Co Pt Co Pt Co Pt Co Pt Co Pt Co Pt Co Pt Co Pt Co Pt Co Pt Co Pt Co Pt Co Pt Co Pt Co Pt Co Pt Co Pt Co Pt Co Pt Co Pt Co Pt Co Pt Co Pt Co", "substrate_atoms": 48, "positions_from_the_learned_potential_A": [[1.35, 5.03, 6.96], [5.94, 2.3, 6.95], [7.3, 3.66, 8.34], [7.31, 0.02, 8.88], [3.65, 3.67, 8.87], [3.66, 0.01, 9.73], [2.22, 1.44, 10.96], [5.09, 5.88, 10.96], [1.41, 5.07, 11.13], [5.89, 2.24, 11.13], [0.0, 3.65, 12.43], [0.0, 0.0, 13.16], [3.65, 3.65, 13.16], [3.65, 0.0, 13.88], [2.26, 1.4, 15.21], [5.05, 5.91, 15.21], [1.4, 5.05, 15.33], [5.91, 2.26, 15.33], [0.0, 3.65, 16.66], [0.0, 0.0, 17.38], [3.65, 3.65, 17.38], [3.65, 0.0, 18.11], [2.26, 1.4, 19.44], [5.05, 5.91, 19.44], [1.4, 5.05, 19.56], [5.91, 2.26, 19.56], [0.0, 3.65, 20.89], [0.0, 0.0, 21.61], [3.65, 3.65, 21.61], [3.65, 0.0, 22.34], [2.26, 1.4, 23.67], [5.05, 5.91, 23.67], [1.4, 5.05, 23.79], [5.91, 2.26, 23.79], [0.0, 3.65, 25.12], [0.0, 0.0, 25.84], [3.65, 3.65, 25.84], [3.65, 7.3, 26.66], [2.23, 1.41, 27.97], [5.07, 5.88, 27.97], [1.46, 5.1, 28.05], [5.86, 2.19, 28.05], [0.0, 3.65, 29.28], [0.0, 7.3, 30.01], [3.66, 3.64, 30.0], [3.64, 0.01, 31.91], [1.61, 2.04, 31.89], [5.67, 5.29, 31.89], [1.81, 5.49, 46.81], [1.81, 0.01, 44.88], [1.81, 5.49, 42.96], [1.81, 0.01, 41.04], [1.81, 5.49, 39.11], [1.81, 0.01, 37.19], [1.81, 5.49, 35.27], [1.81, 0.01, 33.35], [5.47, 5.49, 46.81], [5.47, 0.01, 44.88], [5.47, 5.49, 42.96], [5.47, 0.01, 41.04], [5.47, 5.49, 39.11], [5.47, 0.01, 37.19], [5.47, 5.49, 35.27], [5.47, 0.01, 33.35], [7.29, 3.66, 46.81], [7.29, 5.49, 44.88], [7.29, 3.66, 42.96], [7.29, 5.49, 41.04], [7.29, 3.66, 39.11], [7.29, 5.49, 37.19], [7.29, 3.66, 35.27], [7.29, 5.49, 33.35], [1.81, 1.83, 46.81], [1.81, 3.66, 44.88], [1.81, 1.83, 42.96], [1.81, 3.66, 41.04], [1.81, 1.83, 39.11], [1.81, 3.66, 37.19], [1.81, 1.83, 35.27], [1.81, 3.66, 33.35], [3.64, 3.66, 46.81], [3.64, 5.49, 44.88], [3.64, 3.66, 42.96], [3.64, 5.49, 41.04], [3.64, 3.66, 39.11], [3.64, 5.49, 37.19], [3.64, 3.66, 35.27], [3.64, 5.49, 33.35], [5.47, 1.83, 46.81], [5.47, 3.66, 44.88], [5.47, 1.83, 42.96], [5.47, 3.66, 41.04], [5.47, 1.83, 39.11], [5.47, 3.66, 37.19], [5.47, 1.83, 35.27], [5.47, 3.66, 33.35], [7.29, 0.01, 46.81], [7.29, 1.83, 44.88], [7.29, 0.01, 42.96], [7.29, 1.83, 41.04], [7.29, 0.01, 39.11], [7.29, 1.83, 37.19], [7.29, 0.01, 35.27], [7.29, 1.83, 33.35], [3.64, 0.01, 46.81], [3.64, 1.83, 44.88], [3.64, 0.01, 42.96], [3.64, 1.83, 41.04], [3.64, 0.01, 39.11], [3.64, 1.83, 37.19], [3.64, 0.01, 35.27], [3.64, 1.83, 33.35]], "relaxed_positions_A": [[1.35, 5.03, 6.96], [5.94, 2.3, 6.95], [7.3, 3.66, 8.34], [7.31, 0.02, 8.88], [3.65, 3.67, 8.87], [3.66, 0.01, 9.73], [2.22, 1.44, 10.96], [5.09, 5.88, 10.96], [1.41, 5.07, 11.13], [5.89, 2.24, 11.13], [0.0, 3.65, 12.43], [0.0, 0.0, 13.16], [3.65, 3.65, 13.16], [3.65, 0.0, 13.88], [2.26, 1.4, 15.21], [5.05, 5.91, 15.21], [1.4, 5.05, 15.33], [5.91, 2.26, 15.33], [0.0, 3.65, 16.66], [0.0, 0.0, 17.38], [3.65, 3.65, 17.38], [3.65, 0.0, 18.11], [2.26, 1.4, 19.44], [5.05, 5.91, 19.44], [1.4, 5.05, 19.56], [5.91, 2.26, 19.56], [0.0, 3.65, 20.89], [0.0, 0.0, 21.61], [3.65, 3.65, 21.61], [3.65, 0.0, 22.34], [2.26, 1.4, 23.67], [5.05, 5.91, 23.67], [1.4, 5.05, 23.79], [5.91, 2.26, 23.79], [0.0, 3.65, 25.12], [0.0, 0.0, 25.84], [3.65, 3.65, 25.84], [3.66, 7.31, 26.59], [2.24, 1.41, 27.91], [5.06, 5.9, 27.91], [1.47, 5.12, 27.98], [5.84, 2.18, 27.98], [-0.0, 3.65, 29.17], [0.0, 7.3, 30.04], [3.65, 3.65, 30.03], [3.64, 0.01, 31.77], [1.44, 2.23, 31.87], [5.84, 5.1, 31.87], [1.81, 5.49, 46.85], [1.81, 0.01, 44.92], [1.81, 5.49, 43.0], [1.81, 0.01, 41.08], [1.81, 5.49, 39.15], [1.82, 0.02, 37.25], [1.83, 5.51, 35.38], [1.76, 0.04, 33.39], [5.47, 5.49, 46.85], [5.47, 0.01, 44.92], [5.47, 5.49, 43.0], [5.47, 0.01, 41.08], [5.47, 5.49, 39.15], [5.46, -0.0, 37.25], [5.47, 5.49, 35.36], [5.51, -0.02, 33.39], [7.29, 3.66, 46.85], [7.29, 5.49, 44.92], [7.29, 3.66, 43.0], [7.29, 5.49, 41.08], [7.29, 3.66, 39.15], [7.3, 5.49, 37.25], [7.29, 3.66, 35.34], [7.43, 5.54, 33.49], [1.81, 1.84, 46.85], [1.81, 3.66, 44.92], [1.81, 1.84, 43.0], [1.81, 3.66, 41.08], [1.81, 1.84, 39.15], [1.81, 3.66, 37.25], [1.81, 1.84, 35.36], [1.87, 3.82, 33.48], [3.64, 3.66, 46.85], [3.64, 5.49, 44.92], [3.64, 3.66, 43.0], [3.64, 5.49, 41.08], [3.64, 3.66, 39.15], [3.64, 5.49, 37.25], [3.64, 3.66, 35.35], [3.69, 5.45, 33.39], [5.47, 1.84, 46.85], [5.47, 3.66, 44.92], [5.47, 1.84, 43.0], [5.47, 3.66, 41.08], [5.47, 1.84, 39.15], [5.47, 3.66, 37.25], [5.45, 1.82, 35.38], [5.4, 3.5, 33.48], [7.29, 0.01, 46.85], [7.29, 1.84, 44.92], [7.29, 0.01, 43.0], [7.29, 1.84, 41.08], [7.29, 0.01, 39.15], [7.29, 1.84, 37.25], [7.29, 0.01, 35.36], [7.16, 1.78, 33.49], [3.64, 0.01, 46.85], [3.64, 1.84, 44.92], [3.64, 0.01, 43.0], [3.64, 1.84, 41.08], [3.64, 0.01, 39.15], [3.63, 1.83, 37.25], [3.64, 0.01, 35.31], [3.59, 1.87, 33.39]], "largest_force_eV_per_A": 0.054}, "notes_on_the_results": {"warnings": ["BaSe₃'s bare levels, and so the dipole, are those of its partly filled plane, and may be far from a real surface's. So may the line-up, where the crystals hardly bond.", "The crystals have begun to react or mix, and the values include that. These atoms have lost at least half of their shortest bonds to their own crystal, and are bonded to the other: 3 Se of BaSe₃ (from Se to Co)."]}, "run_times": ["structure search with the learned potential PET-MAD and D3 (112 atoms): 152 s on 16 vCPUs (AMD EPYC).", "r²SCAN+rVV10 potentials and edges of a bulk crystal in our DFT code (8 atoms): 6 s on 16 vCPUs (AMD EPYC).", "HSE06 band edges of a bulk crystal in our DFT code (8 atoms): 23 s on 16 vCPUs (AMD EPYC).", "r²SCAN+rVV10 relaxation of a slab in our DFT code, 3 runs (48 to 112 atoms): 38 to 3,214 s each on 16 vCPUs (AMD EPYC, Intel Xeon).", "r²SCAN+rVV10 single point of a slab in our DFT code (112 atoms): 448 s on 60 vCPUs (Intel Xeon).", "r²SCAN+rVV10 single point of a slab in our DFT code, 2 runs (48 to 64 atoms): 65 to 486 s each on 16 vCPUs (Intel Xeon).", "r²SCAN+rVV10 single point of a slab in our DFT code, with no result as it stopped with an error, 2 runs: 526 to 836 s each on 16 vCPUs (AMD EPYC, Intel Xeon)."]}